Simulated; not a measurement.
{"formula": "FrV5Te8", "space_group": "C2/m", "property": "plasma frequency and Fermi velocity", "method": {"name": "r²SCAN+rVV10", "program": "The DFT code and BoltzTraP2 26.3.1", "known_error": "In our tests on 28 metals, its plasma frequencies missed the measured ones by 13% in the median and were mostly too high, most of all in the magnets Fe and FeSn, at 1.7 and 2.6 times the measured."}, "notes": ["BoltzTraP2 interpolated the bands from 414 irreducible k-points. The sums over the Fermi surface are at 300 K, without spin–orbit coupling. The plasma frequency is Drude's, unscreened. All electrons are taken to have one mean free path λ, which isn't calculated. Correlations that make electrons heavier are left out.", "These are the figures of the magnetic order that is given, and can change much with that order.", "The remaining notes are on the crystal's structure and ground state.", "Nearly all the compounds of Fr from which the hull is built are copies of like elements' compounds, so a missing competing phase is likelier than usual.", "r²SCAN+rVV10 can give a metal moments that are too large, or that the real one lacks, and can choose the wrong order.", "r²SCAN's large moments on V made several metals' volumes over 5% too large in our tests."], "values": {"plasma_frequency_eV": 0.83, "rms_fermi_velocity_1e5_m_per_s": 1.25, "resistivity_times_mean_free_path_1e-16_ohm_m2": 104, "lowest_plasma_frequency_eV": 0.72, "highest_plasma_frequency_eV": 0.9, "resistivity_times_mean_free_path_along_best_axis_1e-16_ohm_m2": 93.5, "resistivity_times_mean_free_path_along_worst_axis_1e-16_ohm_m2": 129, "spin_polarisation_of_current_percent": 80}, "structure": {"cell": {"a": 20.18, "b": 3.956, "c": 9.843, "beta": 103.7}, "sites": [["Fr", "2a", 0, 0, 0], ["V", "2d", 0, 0.5, 0.5], ["V", "4i", 0.1537, 0, 0.5016], ["V", "4i", 0.2048, 0, 0.8307], ["Te", "4i", 0.0697, 0, 0.6733], ["Te", "4i", 0.2588, 0, 0.3466], ["Te", "4i", 0.3319, 0, 0.0065], ["Te", "4i", 0.4092, 0, 0.6691]], "relaxed_in": "r²SCAN+rVV10", "starting_structure": "a guess, made by putting other elements into another crystal's structure, with its cell estimated from like compounds, by learned potentials and a fit to DFT's volumes"}, "ground_state": {"method": "r²SCAN+rVV10", "program": "dft", "energy_above_hull_meV_per_atom": 0, "magnetic_order": "ferromagnetic"}, "notes_on_the_results": {"notes": ["The plasma frequency is 0.90 eV along b, 0.86 at 10° from the normal to the ab plane and 0.72 at 10° from a, with a root mean square of 0.83.", "The resistivity times λ is 93.5 × 10⁻¹⁶ Ω m² at 11° from the normal to the ab plane, 97.2 along b and 129 at 11° from a, with a harmonic mean of 104.", "The mean plasma frequency is 0.79 eV for the majority spin and 0.26 eV for the minority spin, which add in squares. In these sums the two spins have 0.45 and 0.01 states per eV and atom, with root-mean-square velocities of 1.20 and 2.48 × 10⁵ m/s. With one relaxation time, the current's spin polarisation is 80%, in favour of the majority spin.", "The remaining notes are on the crystal's structure and ground state.", "Spin–orbit coupling takes the ground state's density of states at the Fermi level from 0.43 to 0.34 per eV per atom."]}, "run_times": {"this_property": ["r²SCAN+rVV10 single point with band energies, 5 runs (14 atoms, 480 k-points, spin-polarised): from 2.1 min (bands at 60 k-points) to 13 min (bands at 414 k-points) on 16 vCPUs, summing to 33 min.", "BoltzTraP2, band interpolation and Boltzmann transport, 3 runs (14 atoms, 12 bands): from 3 s (60 irreducible k-points) to 3 s (414 irreducible k-points) on 4 vCPUs (AMD EPYC), summing to 9 s.", "Together these used 8.9 vCPU-hours."]}}